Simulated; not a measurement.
{"series": "Reactions at a model of a silazane ring of two Si (silicon nitride, as cyclo[NHSiH2NHSiH2]), at its H–cyclo[NSiH2NHSiH2]: addition", "what_changes": "the molecule", "about": "These values are gathered from the members' own records, and the series may have further members that aren't given here. A pair of members is compared in the methods that have both. The methods disagree on it if two put it in opposite orders, each by more than any stated margin, and it's otherwise too close to tell if one is within that margin. Signs are counted likewise. A percentage is null where the mean size is within the margin. Agreement between methods doesn't show that they're right.", "quantities": [{"quantity": "the reaction's enthalpy at 298 K, in kJ/mol", "methods_and_checks": ["Single points in def2-TZVPD in PySCF, on ωB97X-D3(BJ) structures (or in a few cases ωB97X-V's) that the learned potential OrbMol-v2 proposed, with harmonic thermal terms. Each is one reaction of free molecules in the gas, which was listed by rule, and the pair may react faster in another way. Against measurements on small molecules, ωB97M-V missed three of our five marks. Its reaction enthalpies are off by 7 kJ/mol on average (8%) in 27 cases with no transition metal, which passed, and by 20 (24%) in 14 with one, which missed. Its 16 rates of abstraction are off threefold on average, which passed. Its 12 other rates are off twentyfold, and their changes between like cases by 106%, which missed. The worst are its only two of transition metals: Ti(NMe2)4 with NH3 is ten million times too slow, for no known reason, and Fe(CO)4 with H2, which changes spin, 20,000 times too fast. Its 20 activation energies are off by 7 kJ/mol (42%), which missed. In that order CCSD(T), which lacks that Ti case, is off by 6%, 16%, elevenfold, eightfold and 21%. Four more cases have no calculated rate. Nearly all the rates are of silanes and germanes, and none is of Mo, W, Ru, Rh or Ir, nor of an exchange between centres, a silylation, an addition to an oxo or a transfer of O. The second reactant is a small molecule that stands for one site of a surface, and its other groups only cap the bonds that would go on into the solid. It's free in the gas, so it lacks the solid's stiffness, crowding and neighbouring sites, and a cap that bends round and binds can set a value or a trend. Each molecule is taken as a monomer, though some dimerise, as many of Al's do. No site's model was checked against a measurement on a surface. So a small difference between two sites may be chance."], "members": [{"member": "MoO2(acac)2 + cyclo[NHSiH2NHSiH2] → MoO(cyclo[NSiH2NHSiH2])(acac)2(OH) (acac is acetylacetonate, C5H7O2)", "note": "Its own record has doubts.", "ωB97M-V": 21.1, "PW6B95-D3(BJ)": 14.4, "PBE0-D3(BJ)": 6.8, "r²SCAN-D4": 7.1}, {"member": "MoO2Br2 + cyclo[NHSiH2NHSiH2] → MoO(cyclo[NSiH2NHSiH2])(OH)Br2", "note": "Its own record has doubts.", "ωB97M-V": -0.6, "PW6B95-D3(BJ)": -6.2, "PBE0-D3(BJ)": -10.4, "r²SCAN-D4": -5.4}, {"member": "MoOF4 + cyclo[NHSiH2NHSiH2] → Mo(cyclo[NSiH2NHSiH2])(OH)F4", "note": "Its own record has doubts.", "ωB97M-V": 38.5, "PW6B95-D3(BJ)": 27.0, "PBE0-D3(BJ)": 28.4, "r²SCAN-D4": 19.9}, {"member": "RuO4 + cyclo[NHSiH2NHSiH2] → RuO3(cyclo[NSiH2NHSiH2])(OH)", "note": "Its own record has doubts.", "ωB97M-V": 101.7, "PW6B95-D3(BJ)": 92.2, "PBE0-D3(BJ)": 92.0, "r²SCAN-D4": 85.8}], "agreement": {"margin": 4.0, "all methods": {"on_each_member's_sign": {"agree": 3, "disagree": 0, "too_close_to_tell": 1}, "on_each_pair's_order": {"agree": 6, "disagree": 0}}, "PW6B95-D3(BJ) against ωB97M-V": {"on_each_member's_sign": {"agree": 3, "disagree": 0, "too_close_to_tell": 1}, "on_each_pair's_order": {"agree": 6, "disagree": 0}, "mean_difference": -8.33, "mean_absolute_difference_as_percent_of_the_mean_size": 20.6, "mean_absolute_difference_in_changes_between_members_as_percent_of_their_mean_size": 6.3}, "PBE0-D3(BJ) against ωB97M-V": {"on_each_member's_sign": {"agree": 3, "disagree": 0, "too_close_to_tell": 1}, "on_each_pair's_order": {"agree": 6, "disagree": 0}, "mean_difference": -11.0, "mean_absolute_difference_as_percent_of_the_mean_size": 27.1, "mean_absolute_difference_in_changes_between_members_as_percent_of_their_mean_size": 4.3}, "r²SCAN-D4 against ωB97M-V": {"on_each_member's_sign": {"agree": 3, "disagree": 0, "too_close_to_tell": 1}, "on_each_pair's_order": {"agree": 6, "disagree": 0}, "mean_difference": -13.3, "mean_absolute_difference_as_percent_of_the_mean_size": 32.9, "mean_absolute_difference_in_changes_between_members_as_percent_of_their_mean_size": 13.4}}}, {"quantity": "the enthalpy of the fastest path's highest saddle over the free reactants at 298 K, in kJ/mol", "methods_and_checks": ["Single points in def2-TZVPD in PySCF, on ωB97X-D3(BJ) structures (or in a few cases ωB97X-V's) that the learned potential OrbMol-v2 proposed, with harmonic thermal terms. Each is one reaction of free molecules in the gas, which was listed by rule, and the pair may react faster in another way. Against measurements on small molecules, ωB97M-V missed three of our five marks. Its reaction enthalpies are off by 7 kJ/mol on average (8%) in 27 cases with no transition metal, which passed, and by 20 (24%) in 14 with one, which missed. Its 16 rates of abstraction are off threefold on average, which passed. Its 12 other rates are off twentyfold, and their changes between like cases by 106%, which missed. The worst are its only two of transition metals: Ti(NMe2)4 with NH3 is ten million times too slow, for no known reason, and Fe(CO)4 with H2, which changes spin, 20,000 times too fast. Its 20 activation energies are off by 7 kJ/mol (42%), which missed. In that order CCSD(T), which lacks that Ti case, is off by 6%, 16%, elevenfold, eightfold and 21%. Four more cases have no calculated rate. Nearly all the rates are of silanes and germanes, and none is of Mo, W, Ru, Rh or Ir, nor of an exchange between centres, a silylation, an addition to an oxo or a transfer of O. The second reactant is a small molecule that stands for one site of a surface, and its other groups only cap the bonds that would go on into the solid. It's free in the gas, so it lacks the solid's stiffness, crowding and neighbouring sites, and a cap that bends round and binds can set a value or a trend. Each molecule is taken as a monomer, though some dimerise, as many of Al's do. No site's model was checked against a measurement on a surface. So a small difference between two sites may be chance."], "members": [{"member": "MoO2(acac)2 + cyclo[NHSiH2NHSiH2] → MoO(cyclo[NSiH2NHSiH2])(acac)2(OH) (acac is acetylacetonate, C5H7O2)", "note": "Its own record has doubts.", "ωB97M-V": 124.0, "PW6B95-D3(BJ)": 121.2, "PBE0-D3(BJ)": 116.8, "r²SCAN-D4": 103.2}, {"member": "MoO2Br2 + cyclo[NHSiH2NHSiH2] → MoO(cyclo[NSiH2NHSiH2])(OH)Br2", "note": "Its own record has doubts.", "ωB97M-V": 99.6, "PW6B95-D3(BJ)": 91.5, "PBE0-D3(BJ)": 82.0, "r²SCAN-D4": 83.9}, {"member": "MoOF4 + cyclo[NHSiH2NHSiH2] → Mo(cyclo[NSiH2NHSiH2])(OH)F4", "note": "Its own record has doubts.", "ωB97M-V": 136.3, "PW6B95-D3(BJ)": 132.2, "PBE0-D3(BJ)": 125.2, "r²SCAN-D4": 111.6}, {"member": "RuO4 + cyclo[NHSiH2NHSiH2] → RuO3(cyclo[NSiH2NHSiH2])(OH)", "note": "Its own record has doubts.", "ωB97M-V": 138.4, "PW6B95-D3(BJ)": 131.3, "PBE0-D3(BJ)": 122.4, "r²SCAN-D4": 110.9}], "agreement": {"margin": 4.0, "all methods": {"on_each_member's_sign": {"agree": 4, "disagree": 0}, "on_each_pair's_order": {"agree": 5, "disagree": 0, "too_close_to_tell": 1}}, "PW6B95-D3(BJ) against ωB97M-V": {"on_each_member's_sign": {"agree": 4, "disagree": 0}, "on_each_pair's_order": {"agree": 5, "disagree": 0, "too_close_to_tell": 1}, "mean_difference": -5.53, "mean_absolute_difference_as_percent_of_the_mean_size": 4.4, "mean_absolute_difference_in_changes_between_members_as_percent_of_their_mean_size": 14.7}, "PBE0-D3(BJ) against ωB97M-V": {"on_each_member's_sign": {"agree": 4, "disagree": 0}, "on_each_pair's_order": {"agree": 5, "disagree": 0, "too_close_to_tell": 1}, "mean_difference": -13.0, "mean_absolute_difference_as_percent_of_the_mean_size": 10.4, "mean_absolute_difference_in_changes_between_members_as_percent_of_their_mean_size": 28.0}, "r²SCAN-D4 against ωB97M-V": {"on_each_member's_sign": {"agree": 4, "disagree": 0}, "on_each_pair's_order": {"agree": 5, "disagree": 0, "too_close_to_tell": 1}, "mean_difference": -22.2, "mean_absolute_difference_as_percent_of_the_mean_size": 17.8, "mean_absolute_difference_in_changes_between_members_as_percent_of_their_mean_size": 30.5}}}]}